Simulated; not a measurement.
{"formula": "TiO(SeO4)", "space_group": "Pnma", "property": "orbital make-up of the electronic states", "method": {"name": "r²SCAN, with Löwdin's projections of the states", "program": "our DFT code", "known_error": "In our tests on 61 crystals, our DFT code and VASP agreed within 0.05 eV on a centre and 1 point on a share nine times in ten, but another choice of orbitals often changes a share by 10 to 60% of itself, and typically moves a centre by 0.1 eV, or by 0.3 for an early metal's d and 0.7 for a metal's p."}, "notes": ["Our DFT code projects the states on free atoms' orbitals, made orthogonal by Löwdin's method, and our own script averages over energy, so counts and shares are approximate.", "A shell's centre is the mean energy of the middle 80% of its filled states, over all its element's atoms, and its marks are the means around their 10% and 90% points. Its count includes its share of the bonds, so a formally empty shell has one too.", "What a shell has below the lowest energy that is counted, as in the 2s bands of N, O and F, is left out, so its count can be short.", "Energies are from the valence-band top, and states are counted down to −12 eV. A shell may have gaps between its marks, so its centre is a mean and needn't be a level. Weight in a distant band can pull a mark far out, and the centre too.", "The shares of the highest filled and the lowest empty state are means over any states that are degenerate with them. Those within 0.3 eV can differ, since a flatter band nearby can outweigh that state.", "The rest of the states lies in shells that aren't named, such as most elements' outer s, or in no orbital, as between the atoms. Most metals' empty p shells aren't projected on, so their neighbours' counts and shares take in part of that weight.", "These states are calculated without spin–orbit coupling, which would split Se 4p.", "The remaining notes are on the crystal's structure and ground state.", "The gap in r²SCAN is typically 20 to 30% too narrow, by our tests."], "caution": "The crystal's structure or ground state is in some doubt; see the notes after the results.", "structure": {"cell": {"a": 11.47, "b": 5.398, "c": 6.745}, "sites": [["Ti", "4c", 0.0528, 0.25, 0.1485], ["Se", "4c", 0.3455, 0.25, 0.977], ["O", "4a", 0, 0, 0], ["O", "4c", 0.2037, 0.25, 0.0048], ["O", "4c", 0.4019, 0.25, 0.2004], ["O", "8d", 0.119, 0.0025, 0.3605]], "relaxed_in": "r²SCAN", "starting_structure": "a guess, made by putting other elements into another crystal's structure, and relaxing or resizing it with learned potentials"}, "values": {"filled_shells": {"Ti 3d": {"electrons_per_atom": 1.9, "centre_eV": -3.36, "lower_mark_eV": -6.7, "upper_mark_eV": -1.5}, "Se 4p": {"electrons_per_atom": 1.3, "centre_eV": -6.07, "lower_mark_eV": -6.7, "upper_mark_eV": -2.9}, "O 2p": {"electrons_per_atom": 4.8, "centre_eV": -2.65, "lower_mark_eV": -6.5, "upper_mark_eV": -0.8}}, "shares_within_0.3_eV_of_the_valence_band_top_percent": {"O 2p": 98, "Ti 3d": 2, "the rest": 1}, "shares_within_0.3_eV_of_the_conduction_band_bottom_percent": {"Ti 3d": 87, "O 2p": 6, "Se 4p": 2, "the rest": 5}, "shares_of_the_highest_filled_state_percent": {"O 2p": 99, "the rest": 1}, "shares_of_the_lowest_empty_state_percent": {"Ti 3d": 89, "O 2p": 3, "Se 4p": 2, "the rest": 5}}, "ground_state": {"method": "r²SCAN", "program": "our DFT code", "energy_above_hull_meV_per_atom": 38, "magnetic_order": "none"}, "notes_on_the_results": {"notes": ["The remaining notes are on the crystal's structure and ground state.", "Another structure of this formula, one built by analogy with a form of TiSO₅, in space group C2/c, lies 19 meV per atom below the crystal."]}, "run_times": {"this_property": ["Our DFT code, r²SCAN single point with density of states (28 atoms, 60 k-points, 495-point k-mesh for the density of states): 44 s on 16 vCPUs (AMD EPYC)."]}}